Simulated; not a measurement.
{"reaction": "MoCp2Cl2 + SiH2 → Mo(SiH2Cl)Cp2Cl", "what": "Insertion in the gas: SiH2 inserts into the Mo–Cl bond.", "abbreviations": {"Cp": "cyclopentadienyl, C5H5"}, "about": "One reaction of two uncharged molecules in the gas. The first is a precursor for atomic layer or chemical vapour deposition, a fragment of one or the product of its earlier exchanges, and the other a co-reactant, etchant, by-product or radical that it may meet. Such reactions run where doses overlap, and are only analogues of those on a surface. The reaction was listed by rule, so the same pair may react faster in another way, and its molecules may never have been made. Each is taken as a monomer, though some, such as BH3 and many of Al's, dimerise. Formulas show which atoms are joined, and no multiple bonds.", "method": {"program": "PySCF 2.15.1, in Gaussian basis sets with density fitting. Elements beyond Kr have scalar-relativistic core potentials, and lighter ones no relativity.", "search": "The learned potential OrbMol-v2 searched each molecule's shapes, conformers and spins. It sought the path from random guesses with the bonds half made, and by drawing the free molecules together, and followed each saddle down on both sides. Isomers of one complex are taken to interconvert freely.", "structures": "The lowest few forms of each molecule and the lowest path's saddles were relaxed in ωB97X-D3(BJ), in def2-TZVP with def2-SVP on C and H. So were that path's intermediates, and the reactants' complex and the deepest one where the potential binds them by over 34 kJ/mol, in one whole spin. That functional also gave the harmonic vibrations (by finite differences), the dipoles, the Mayer bond orders and the Hirshfeld charges, whose free atoms are spherical, spin-restricted Hartree–Fock ones.", "energies": "Single points on those structures in def2-TZVPD, with no counterpoise correction. ωB97M-V is the main method, and each molecule has the spin that is lowest in it. Open shells are unrestricted, and so is a singlet saddle, pair's complex or molecule with a partly filled d shell, where ωB97X-D3(BJ) finds that lower. Those states were tested for stability only in that functional, from which the others start. The d⁰ molecules of Cr, Ru and Os were tested too, unless a doubt says otherwise, but are taken as open shells only where all four functionals prefer that by 8 kJ/mol or more, since exact exchange favours it. Other singlet molecules are restricted and untested. r²SCAN has no exact exchange, and usually puts barriers too low. Spin–orbit coupling is left out, but for the levels of free O, OH and halogen atoms, which are from separate first-order PBE0 runs in our DFT code.", "thermal_terms": "Ideal gases at 1 bar, of rigid rotors with unscaled harmonic vibrations, each in one conformer. The entropy of modes under about 100 cm⁻¹ is damped by Grimme's formula. All the methods share these terms.", "rates": "Transition-state theory from the free reactants over each saddle, with Eckart's tunnelling. That is in series with their meeting, as hard spheres 5 Å across, and with the products' parting, by detailed balance with such a meeting (or for a single product, with its falling apart at kT/h). They're forward rates, in the limit of high pressure, with any complex in a steady state. An error of 10 kJ/mol changes one eightfold at 300 °C. The shared entropies' error can be tenfold too, and isn't in the spread."}, "known_errors": ["Against measurements on small molecules, ωB97M-V missed three of our five marks. Its reaction enthalpies are off by 7 kJ/mol on average (8%) in 27 cases with no transition metal, which passed, and by 20 (24%) in 14 with one, which missed. Its 16 rates of abstraction are off threefold on average, which passed. Its 12 other rates are off twentyfold, and their changes between like cases by 106%, which missed. The worst are its only two of transition metals: Ti(NMe2)4 with NH3 is ten million times too slow, for no known reason, and Fe(CO)4 with H2, which changes spin, 20,000 times too fast. Its 20 activation energies are off by 7 kJ/mol (42%), which missed. In that order CCSD(T), which lacks that Ti case, is off by 6%, 16%, elevenfold, eightfold and 21%. Four more cases have no calculated rate. Nearly all the rates are of silanes and germanes, and none is of Mo, W, Ru, Rh or Ir, nor of an exchange between centres, a silylation, an addition to an oxo or a transfer of O.", "In 47 random cases with a rate, most of them small, a separate search from other random starts gave one over ten times higher in 1 (2%), by 300,000 times, and over ten times lower in 2.", "DFT refines only the potential's lowest saddle for a stage, unless that fails. "], "molecules": {"MoCp2Cl2": {"spin": "singlet", "reacting_bonds": ["Mo–Cl 2.44 Å, order 0.91"], "charges_e": ["Mo +0.50"], "dipole_D": 7.45, "symmetry_number": 1}, "SiH2": {"spin": "singlet", "dipole_D": 0.27, "symmetry_number": 2}, "Mo(SiH2Cl)Cp2Cl": {"spin": "singlet", "reacting_bonds": ["Mo–Si 2.48 Å, order 0.80", "Si–Cl 2.12 Å, order 0.98"], "charges_e": ["Mo +0.38", "Si +0.13"], "dipole_D": 5.59, "symmetry_number": 1}}, "the_parted_bond_in_the_product": "Mo–Cl 3.76 Å, order 0.04", "reaction_enthalpy_at_298_K_kJ_mol": {"ωB97M-V": -328.9, "PW6B95-D3(BJ)": -339.9, "PBE0-D3(BJ)": -352.4, "r²SCAN-D4": -343.1, "range": "23.5 kJ/mol, 7% of their mean size", "signs": "agree"}, "of_which_zero_point_kJ_mol": 19.9, "reaction_entropy_at_298_K_J_mol_K": -185.0, "ωB97M-V_reaction_free_energy_at_1_bar_kJ_mol": {"100 °C": -259.5, "200 °C": -240.4, "300 °C": -221.3, "400 °C": -202.3}, "paths": [{"whole_spin": "singlet", "tries": 208, "path": "The lowest found. A lower one may exist.", "stages": [{"saddle_between": "the reactants' complex and the product, by descents in DFT", "imaginary_mode_cm-1": "1703i", "enthalpy_over_the_free_reactants_at_298_K_kJ_mol": {"ωB97M-V": -25.1, "PW6B95-D3(BJ)": -51.4, "PBE0-D3(BJ)": -56.1, "r²SCAN-D4": -61.4, "range": "36.3 kJ/mol, 75% of their mean size", "signs": "agree"}, "of_which_zero_point_kJ_mol": 6.7, "entropy_at_298_K_J_mol_K": -170.0, "parting": ["Mo–Cl 2.83 Å, order 0.41"], "forming": ["Mo–Si 3.26 Å, order 0.38", "Si–Cl 2.21 Å, order 0.79"], "charge_on_the_first_reactants_atoms_e": 0.25, "spin_on_them": 0.27, "structure_Å": "Mo 0.00 0.00 0.00; C 0.98 2.02 -0.06; H 2.05 2.12 -0.18; C 0.01 1.99 -1.12; H 0.24 1.99 -2.18; C -1.29 1.92 -0.55; H -2.22 1.86 -1.11; C -1.15 1.83 0.85; H -1.97 1.70 1.56; C 0.25 1.94 1.16; H 0.67 1.99 2.16; C 0.62 -2.17 0.31; H 0.93 -2.76 -0.55; C 1.47 -1.31 1.09; H 2.54 -1.18 0.95; C 0.64 -0.70 2.07; H 0.97 -0.02 2.85; C -0.71 -1.16 1.88; H -1.59 -0.85 2.44; C -0.70 -2.11 0.84; H -1.56 -2.64 0.45; Cl 1.57 -0.41 -1.85; Cl -1.53 -0.97 -2.17; Si -3.12 -0.69 -0.66; H -3.74 -2.06 -0.77; H -4.07 0.11 -1.53"}], "lowest_complexes_found": [{"what": "the reactants' complex", "enthalpy_over_the_free_reactants_at_298_K_kJ_mol": {"ωB97M-V": -103.2, "PW6B95-D3(BJ)": -113.7, "PBE0-D3(BJ)": -116.6, "r²SCAN-D4": -113.9, "range": "13.4 kJ/mol, 12% of their mean size", "signs": "agree"}, "entropy_at_298_K_J_mol_K": -162.4, "parting": ["Mo–Cl 2.47 Å, order 0.73"], "forming": ["Mo–Si 3.76 Å, order 0.06", "Si–Cl 2.33 Å, order 0.62"], "charge_on_the_first_reactants_atoms_e": 0.35}]}], "rates": {"°C": [100, 200, 300, 400], "log10_rate_constant_cm3_per_molecule_and_s": {"ωB97M-V": [-11.8, -12.4, -12.8, -13.0], "PW6B95-D3(BJ)": [-9.4, -9.7, -10.4, -11.0], "PBE0-D3(BJ)": [-9.4, -9.5, -10.0, -10.6], "r²SCAN-D4": [-9.4, -9.4, -9.7, -10.2], "range": [2.4, 3.0, 3.1, 2.8]}, "ωB97M-V_log10_chance_per_collision": [-2.5, -3.1, -3.5, -3.8], "ωB97M-V_limited_at_300_°C_by": "a saddle", "ωB97M-V_tunnelling_factor_at_the_highest_saddle": [1.0, 1.0, 1.0, 1.0]}, "doubts": ["A single product has to lose its energy in collisions, so at a reactor's low pressure the rate can be far lower, or the product may fall apart in another way.", "Some of these results are doubtful; see the notes after them."], "notes_on_the_results": {"doubts": ["The singlet saddle mixes spins (⟨S²⟩ is 0.20 in ωB97M-V, for 0), so one determinant describes it poorly, and nothing was projected out.", "Its highest saddle lies below the free reactants in electronic energy, where transition-state theory overstates the rate. No barrier was sought on the way into the complex before it."]}, "run_times": ["search over shapes, conformers and spins, with the learned potential OrbMol-v2, 2 runs (3 to 23 atoms): 13 to 329 s each on 4 vCPUs (AMD EPYC, Intel Xeon).", "ωB97X-D3(BJ) relaxations and vibrations, and single points in four functionals, in PySCF, 2 runs (23 to 26 atoms): 3,498 to 6,464 s each on 16 vCPUs (AMD EPYC, Intel Xeon).", "ωB97X-D3(BJ) relaxations and vibrations, and single points in four functionals, in PySCF (3 atoms): 13 s on 4 vCPUs (AMD EPYC).", "search over shapes, conformers and spins, with the learned potential OrbMol-v2 (26 atoms): 348 s on 16 vCPUs (AMD EPYC).", "search for a reaction's path, with the learned potential OrbMol-v2, 2 runs (26 atoms): 1,088 to 1,335 s each on 16 vCPUs (AMD EPYC).", "ωB97X-D3(BJ) saddle search and vibrations, and single points in four functionals, in PySCF (26 atoms): 11,337 s on 16 vCPUs (AMD EPYC).", "ωB97X-D3(BJ) relaxation of a complex, its vibrations, and single points in four functionals, in PySCF (26 atoms): 5,070 s on 16 vCPUs (Intel Xeon)."]}